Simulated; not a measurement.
{"series": "Diffusion of S in place of Ni, with one Ni vacancy, along grain boundaries of NiAl (CsCl type)", "what_changes": "the boundary", "about": "These values are gathered from the members' own records, and the series may have further members that aren't given here. A pair of members is compared in the methods that have both. The methods disagree on it if two put it in opposite orders, each by more than any stated margin, and it's otherwise too close to tell if one is within that margin. Signs are counted likewise. A percentage is null where the mean size is within the margin. Agreement between methods doesn't show that they're right.", "quantities": [{"quantity": "migration barrier in the easiest direction, in eV", "methods_and_checks": ["r²SCAN forms and saddles in the DFT code, from a learned potential's search, with the other methods as single points on those structures, scaled to their own lattices. They're at 0 K, with one defect in a small periodic cell. Each migration barrier counts from the lowest state in its own cell, so a boundary that binds the mover can have a higher one than the crystal and still carry more. A migration barrier leaves out the cost of forming the defect. Antisites weren't sought beside a guest, while one of the host's own defects stands for any small group that was found with that atom less or more. Too few measurements could be compared to pass or fail our migration barriers in conducting compounds. The mean error of r²SCAN was 1.56 eV for 3 loosely measured activation energies of guests in films of TiN (205% of their size, with all of ours too high). Such measurements disagree widely, and a film may have open gaps between its grains."], "members": [{"member": "Σ3 (112)[1-10] symmetric tilt boundary", "note": "For S in place of Ni, with one Ni vacancy, at the boundary: in this narrow cell it can travel through its periodic image, by a closed row of displaced atoms or by leaving a part of itself behind, which is no lone defect's route. Such forms, and the hops whose proposed paths do so, were set aside. For S in place of Ni, with one Ni vacancy, at the boundary: its route along [1-10] passes a form with an atom on another element's site, and such routes weren't sought systematically.", "r²SCAN": 3.06, "PBEsol": 2.85, "RPBE": 2.69}, {"member": "Σ3 (111)[1-10] symmetric tilt boundary", "note": "At the boundary a lone Ni vacancy's lowest route passes through antisites in r²SCAN. Those weren't sought systematically beside the guest, so the guest's barrier may be too high, and its values don't compare with that vacancy's.", "r²SCAN": 2.06, "PBEsol": 2.18, "RPBE": 1.81}, {"member": "Σ7 (321)[-111] symmetric tilt boundary", "r²SCAN": 1.91, "PBEsol": 1.8, "RPBE": 1.61}, {"member": "Σ5 (210)[001] symmetric tilt boundary", "note": "For S in place of Ni, with one Ni vacancy, at the boundary: its route along [001] passes a form with an atom on another element's site, and such routes weren't sought systematically. For S in place of Ni, with one Ni vacancy, at the boundary: its highest hop along [001] moves 3 atoms at once, by 7.2 Å in all, in a cell only 8.6 Å wide, so its barrier may depend on that width. At the boundary a lone Ni vacancy's lowest route passes through antisites in r²SCAN. Those weren't sought systematically beside the guest, so the guest's barrier may be too high, and its values don't compare with that vacancy's.", "r²SCAN": 1.34, "PBEsol": 1.37, "RPBE": 1.28}, {"member": "Σ9 (221)[1-10] symmetric tilt boundary", "note": "For S in place of Ni, with one Ni vacancy, at the boundary: its route along [1-10] passes a form with an atom on another element's site, and such routes weren't sought systematically. At the boundary a lone Ni vacancy's lowest route passes through antisites in r²SCAN. Those weren't sought systematically beside the guest, so the guest's barrier may be too high, and its values don't compare with that vacancy's.", "r²SCAN": 2.07, "PBEsol": 2.12, "RPBE": 1.82}, {"member": "Σ5 (310)[001] symmetric tilt boundary", "note": "At the boundary a lone Ni vacancy's lowest route passes through antisites in r²SCAN. Those weren't sought systematically beside the guest, so the guest's barrier may be too high, and its values don't compare with that vacancy's.", "r²SCAN": 1.49, "PBEsol": 1.35, "RPBE": 1.25}], "agreement": {"margin": 0.05, "all methods": {"on_each_member's_sign": {"agree": 6, "disagree": 0}, "on_each_pair's_order": {"agree": 13, "disagree": 0, "too_close_to_tell": 2}}, "PBEsol against r²SCAN": {"on_each_member's_sign": {"agree": 6, "disagree": 0}, "on_each_pair's_order": {"agree": 13, "disagree": 0, "too_close_to_tell": 2}, "mean_difference": -0.0433, "mean_absolute_difference_as_percent_of_the_mean_size": 5.5, "mean_absolute_difference_in_changes_between_members_as_percent_of_their_mean_size": 22.5}, "RPBE against r²SCAN": {"on_each_member's_sign": {"agree": 6, "disagree": 0}, "on_each_pair's_order": {"agree": 13, "disagree": 0, "too_close_to_tell": 2}, "mean_difference": -0.245, "mean_absolute_difference_as_percent_of_the_mean_size": 12.3, "mean_absolute_difference_in_changes_between_members_as_percent_of_their_mean_size": 16.5}}}, {"quantity": "segregation energy of the lowest state, in eV (negative where it's bound)", "methods_and_checks": ["r²SCAN forms and saddles in the DFT code, from a learned potential's search, with the other methods as single points on those structures, scaled to their own lattices. They're at 0 K, with one defect in a small periodic cell. Each migration barrier counts from the lowest state in its own cell, so a boundary that binds the mover can have a higher one than the crystal and still carry more. A migration barrier leaves out the cost of forming the defect. Antisites weren't sought beside a guest, while one of the host's own defects stands for any small group that was found with that atom less or more. Too few measurements could be compared to pass or fail our migration barriers in conducting compounds. The mean error of r²SCAN was 1.56 eV for 3 loosely measured activation energies of guests in films of TiN (205% of their size, with all of ours too high). Such measurements disagree widely, and a film may have open gaps between its grains. "], "members": [{"member": "Σ3 (112)[1-10] symmetric tilt boundary", "note": "For S in place of Ni, with one Ni vacancy, at the boundary: in this narrow cell it can travel through its periodic image, by a closed row of displaced atoms or by leaving a part of itself behind, which is no lone defect's route. Such forms, and the hops whose proposed paths do so, were set aside. For S in place of Ni, with one Ni vacancy, at the boundary: its route along [1-10] passes a form with an atom on another element's site, and such routes weren't sought systematically.", "r²SCAN": -1.42, "PBEsol": -1.3, "RPBE": -1.18}, {"member": "Σ3 (111)[1-10] symmetric tilt boundary", "note": "At the boundary a lone Ni vacancy's lowest route passes through antisites in r²SCAN. Those weren't sought systematically beside the guest, so the guest's barrier may be too high, and its values don't compare with that vacancy's.", "r²SCAN": -1.78, "PBEsol": -1.64, "RPBE": -1.52}, {"member": "Σ7 (321)[-111] symmetric tilt boundary", "r²SCAN": -1.72, "PBEsol": -1.47, "RPBE": -1.38}, {"member": "Σ5 (210)[001] symmetric tilt boundary", "note": "For S in place of Ni, with one Ni vacancy, at the boundary: its route along [001] passes a form with an atom on another element's site, and such routes weren't sought systematically. For S in place of Ni, with one Ni vacancy, at the boundary: its highest hop along [001] moves 3 atoms at once, by 7.2 Å in all, in a cell only 8.6 Å wide, so its barrier may depend on that width. At the boundary a lone Ni vacancy's lowest route passes through antisites in r²SCAN. Those weren't sought systematically beside the guest, so the guest's barrier may be too high, and its values don't compare with that vacancy's.", "r²SCAN": -1.78, "PBEsol": -1.64, "RPBE": -1.5}, {"member": "Σ9 (221)[1-10] symmetric tilt boundary", "note": "For S in place of Ni, with one Ni vacancy, at the boundary: its route along [1-10] passes a form with an atom on another element's site, and such routes weren't sought systematically. At the boundary a lone Ni vacancy's lowest route passes through antisites in r²SCAN. Those weren't sought systematically beside the guest, so the guest's barrier may be too high, and its values don't compare with that vacancy's.", "r²SCAN": -1.46, "PBEsol": -1.41, "RPBE": -1.2}, {"member": "Σ5 (310)[001] symmetric tilt boundary", "note": "At the boundary a lone Ni vacancy's lowest route passes through antisites in r²SCAN. Those weren't sought systematically beside the guest, so the guest's barrier may be too high, and its values don't compare with that vacancy's.", "r²SCAN": -2.39, "PBEsol": -2.15, "RPBE": -1.95}], "agreement": {"margin": 0.05, "all methods": {"on_each_member's_sign": {"agree": 6, "disagree": 0}, "on_each_pair's_order": {"agree": 13, "disagree": 0, "too_close_to_tell": 2}}, "PBEsol against r²SCAN": {"on_each_member's_sign": {"agree": 6, "disagree": 0}, "on_each_pair's_order": {"agree": 13, "disagree": 0, "too_close_to_tell": 2}, "mean_difference": 0.157, "mean_absolute_difference_as_percent_of_the_mean_size": 8.9, "mean_absolute_difference_in_changes_between_members_as_percent_of_their_mean_size": 23.2}, "RPBE against r²SCAN": {"on_each_member's_sign": {"agree": 6, "disagree": 0}, "on_each_pair's_order": {"agree": 13, "disagree": 0, "too_close_to_tell": 2}, "mean_difference": 0.303, "mean_absolute_difference_as_percent_of_the_mean_size": 17.3, "mean_absolute_difference_in_changes_between_members_as_percent_of_their_mean_size": 21.5}}}, {"quantity": "migration barrier in the easiest direction less the perfect crystal's, in eV", "methods_and_checks": ["r²SCAN forms and saddles in the DFT code, from a learned potential's search, with the other methods as single points on those structures, scaled to their own lattices. They're at 0 K, with one defect in a small periodic cell. Each migration barrier counts from the lowest state in its own cell, so a boundary that binds the mover can have a higher one than the crystal and still carry more. A migration barrier leaves out the cost of forming the defect. Antisites weren't sought beside a guest, while one of the host's own defects stands for any small group that was found with that atom less or more. Too few measurements could be compared to pass or fail our migration barriers in conducting compounds. The mean error of r²SCAN was 1.56 eV for 3 loosely measured activation energies of guests in films of TiN (205% of their size, with all of ours too high). Such measurements disagree widely, and a film may have open gaps between its grains."], "members": [{"member": "Σ3 (112)[1-10] symmetric tilt boundary", "note": "For S in place of Ni, with one Ni vacancy, at the boundary: in this narrow cell it can travel through its periodic image, by a closed row of displaced atoms or by leaving a part of itself behind, which is no lone defect's route. Such forms, and the hops whose proposed paths do so, were set aside. For S in place of Ni, with one Ni vacancy, at the boundary: its route along [1-10] passes a form with an atom on another element's site, and such routes weren't sought systematically.", "r²SCAN": 0.39, "PBEsol": 0.35, "RPBE": 0.38}, {"member": "Σ3 (111)[1-10] symmetric tilt boundary", "note": "At the boundary a lone Ni vacancy's lowest route passes through antisites in r²SCAN. Those weren't sought systematically beside the guest, so the guest's barrier may be too high, and its values don't compare with that vacancy's.", "r²SCAN": -0.61, "PBEsol": -0.31, "RPBE": -0.5}, {"member": "Σ7 (321)[-111] symmetric tilt boundary", "r²SCAN": -0.77, "PBEsol": -0.7, "RPBE": -0.7}, {"member": "Σ5 (210)[001] symmetric tilt boundary", "note": "For S in place of Ni, with one Ni vacancy, at the boundary: its route along [001] passes a form with an atom on another element's site, and such routes weren't sought systematically. For S in place of Ni, with one Ni vacancy, at the boundary: its highest hop along [001] moves 3 atoms at once, by 7.2 Å in all, in a cell only 8.6 Å wide, so its barrier may depend on that width. At the boundary a lone Ni vacancy's lowest route passes through antisites in r²SCAN. Those weren't sought systematically beside the guest, so the guest's barrier may be too high, and its values don't compare with that vacancy's.", "r²SCAN": -1.33, "PBEsol": -1.13, "RPBE": -1.03}, {"member": "Σ9 (221)[1-10] symmetric tilt boundary", "note": "For S in place of Ni, with one Ni vacancy, at the boundary: its route along [1-10] passes a form with an atom on another element's site, and such routes weren't sought systematically. At the boundary a lone Ni vacancy's lowest route passes through antisites in r²SCAN. Those weren't sought systematically beside the guest, so the guest's barrier may be too high, and its values don't compare with that vacancy's.", "r²SCAN": -0.61, "PBEsol": -0.38, "RPBE": -0.49}, {"member": "Σ5 (310)[001] symmetric tilt boundary", "note": "At the boundary a lone Ni vacancy's lowest route passes through antisites in r²SCAN. Those weren't sought systematically beside the guest, so the guest's barrier may be too high, and its values don't compare with that vacancy's.", "r²SCAN": -1.18, "PBEsol": -1.15, "RPBE": -1.06}], "agreement": {"margin": 0.05, "all methods": {"on_each_member's_sign": {"agree": 6, "disagree": 0}, "on_each_pair's_order": {"agree": 13, "disagree": 0, "too_close_to_tell": 2}}, "PBEsol against r²SCAN": {"on_each_member's_sign": {"agree": 6, "disagree": 0}, "on_each_pair's_order": {"agree": 13, "disagree": 0, "too_close_to_tell": 2}, "mean_difference": 0.132, "mean_absolute_difference_as_percent_of_the_mean_size": 17.8, "mean_absolute_difference_in_changes_between_members_as_percent_of_their_mean_size": 23.2}, "RPBE against r²SCAN": {"on_each_member's_sign": {"agree": 6, "disagree": 0}, "on_each_pair's_order": {"agree": 13, "disagree": 0, "too_close_to_tell": 2}, "mean_difference": 0.118, "mean_absolute_difference_as_percent_of_the_mean_size": 14.9, "mean_absolute_difference_in_changes_between_members_as_percent_of_their_mean_size": 16.3}}}, {"quantity": "activation energy of that mover's dilute flux in the easiest direction less the perfect crystal's, in eV (with the segregation energy counted)", "methods_and_checks": ["r²SCAN forms and saddles in the DFT code, from a learned potential's search, with the other methods as single points on those structures, scaled to their own lattices. They're at 0 K, with one defect in a small periodic cell. Each migration barrier counts from the lowest state in its own cell, so a boundary that binds the mover can have a higher one than the crystal and still carry more. A migration barrier leaves out the cost of forming the defect. Antisites weren't sought beside a guest, while one of the host's own defects stands for any small group that was found with that atom less or more. Too few measurements could be compared to pass or fail our migration barriers in conducting compounds. The mean error of r²SCAN was 1.56 eV for 3 loosely measured activation energies of guests in films of TiN (205% of their size, with all of ours too high). Such measurements disagree widely, and a film may have open gaps between its grains. "], "members": [{"member": "Σ3 (112)[1-10] symmetric tilt boundary", "note": "For S in place of Ni, with one Ni vacancy, at the boundary: in this narrow cell it can travel through its periodic image, by a closed row of displaced atoms or by leaving a part of itself behind, which is no lone defect's route. Such forms, and the hops whose proposed paths do so, were set aside. For S in place of Ni, with one Ni vacancy, at the boundary: its route along [1-10] passes a form with an atom on another element's site, and such routes weren't sought systematically.", "r²SCAN": -1.03, "PBEsol": -0.95, "RPBE": -0.81}, {"member": "Σ3 (111)[1-10] symmetric tilt boundary", "note": "At the boundary a lone Ni vacancy's lowest route passes through antisites in r²SCAN. Those weren't sought systematically beside the guest, so the guest's barrier may be too high, and its values don't compare with that vacancy's.", "r²SCAN": -2.39, "PBEsol": -1.96, "RPBE": -2.02}, {"member": "Σ7 (321)[-111] symmetric tilt boundary", "r²SCAN": -2.49, "PBEsol": -2.17, "RPBE": -2.09}, {"member": "Σ5 (210)[001] symmetric tilt boundary", "note": "For S in place of Ni, with one Ni vacancy, at the boundary: its route along [001] passes a form with an atom on another element's site, and such routes weren't sought systematically. For S in place of Ni, with one Ni vacancy, at the boundary: its highest hop along [001] moves 3 atoms at once, by 7.2 Å in all, in a cell only 8.6 Å wide, so its barrier may depend on that width. At the boundary a lone Ni vacancy's lowest route passes through antisites in r²SCAN. Those weren't sought systematically beside the guest, so the guest's barrier may be too high, and its values don't compare with that vacancy's.", "r²SCAN": -3.11, "PBEsol": -2.78, "RPBE": -2.53}, {"member": "Σ9 (221)[1-10] symmetric tilt boundary", "note": "For S in place of Ni, with one Ni vacancy, at the boundary: its route along [1-10] passes a form with an atom on another element's site, and such routes weren't sought systematically. At the boundary a lone Ni vacancy's lowest route passes through antisites in r²SCAN. Those weren't sought systematically beside the guest, so the guest's barrier may be too high, and its values don't compare with that vacancy's.", "r²SCAN": -2.06, "PBEsol": -1.79, "RPBE": -1.69}, {"member": "Σ5 (310)[001] symmetric tilt boundary", "note": "At the boundary a lone Ni vacancy's lowest route passes through antisites in r²SCAN. Those weren't sought systematically beside the guest, so the guest's barrier may be too high, and its values don't compare with that vacancy's.", "r²SCAN": -3.57, "PBEsol": -3.3, "RPBE": -3.01}], "agreement": {"margin": 0.05, "all methods": {"on_each_member's_sign": {"agree": 6, "disagree": 0}, "on_each_pair's_order": {"agree": 15, "disagree": 0}}, "PBEsol against r²SCAN": {"on_each_member's_sign": {"agree": 6, "disagree": 0}, "on_each_pair's_order": {"agree": 15, "disagree": 0}, "mean_difference": 0.283, "mean_absolute_difference_as_percent_of_the_mean_size": 11.6, "mean_absolute_difference_in_changes_between_members_as_percent_of_their_mean_size": 12.4}, "RPBE against r²SCAN": {"on_each_member's_sign": {"agree": 6, "disagree": 0}, "on_each_pair's_order": {"agree": 15, "disagree": 0}, "mean_difference": 0.417, "mean_absolute_difference_as_percent_of_the_mean_size": 17.1, "mean_absolute_difference_in_changes_between_members_as_percent_of_their_mean_size": 15.0}}}]}